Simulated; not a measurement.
{"title": "I dissolved in CsCl-type RuSi, between its sites and at its vacancies", "series": ["I in silicides, at vacancies", "I in silicides, between the sites", "Light impurities in CsCl-type RuSi, at Ru vacancies", "Light impurities in CsCl-type RuSi, at Si vacancies", "Light impurities in CsCl-type RuSi, between the sites"], "method": "Plane-wave PAW DFT in VASP 6.6.1, in a neutral periodic cell of the ideal crystal, of fixed size, with no spin–orbit coupling. The supercells have no spin, though PBEsol tested the guest's main structures for a moment. The learned potentials PET-OMat-S 1.0 and PET-MAD-S 1.6 proposed structures and shaped the optimiser's steps, and give none of the values. r²SCAN relaxed them with quicker settings: a coarse 2×2×2 k-mesh, a smearing of 0.2 eV, a cutoff of 400 eV, and softer PAW datasets, some with fewer semicore shells. Those also gave the guest's force constants, by central differences with the host held still. Its final energies are single points at 500 eV, with the recommended or harder datasets, on a 5×5×5 mesh in the coarse mesh's density (Harris's energy), extrapolated from a smearing of 0.1 eV to none. For those each structure was given any symmetry that it had within 0.1 Å, and stretched to those datasets' lattice, which was relaxed at 800 eV. r²SCAN+rVV10, PBEsol and RPBE gave single points at those structures on the coarse mesh, stretched to each one's own lattice (for r²SCAN+rVV10 only to first order, by the pressure), and take r²SCAN's correction for the mesh and its force constants. Each relaxed its own gases and elements.", "search": "Each potential relaxed the guest from starts all over the crystal and within 2.8 Å of each vacancy, and shook the lowest forms. Forms with a neighbour of another element in the vacancy, and the guest at that neighbour's site, were also sought. r²SCAN screened the unlike low ones by single points, and relaxed the likeliest. A lower form can be missed, and the guest meets no other defect or guest. Twenty random cases were searched again, harder and from another seed but with the same potentials. They gave no lower interstitial, and one trap that was 0.04 eV lower. ", "definitions": "A solution energy is that of putting one guest atom in the crystal, in the lowest form found, and is positive where that costs energy. It's static unless it has the zero-point energies, of the guest and the gas alone. At a vacancy the guest may take the empty site or lie beside it, and the removed atom joins its own pure element (hexagonal close-packed Ru; diamond-cubic Si), so those energies are lower in a crystal that is poor in that element, and the sites are not for one equilibrium. A binding energy is that gained when an interstitial guest meets a vacancy that is already there. A solubility is the guests per host atom in equilibrium with 1 bar of each named gas, for an ideal gas and guests that don't meet. Above about −2 it only says how far the guest's activity must fall for the solution to be dilute, and any compound that the guest forms with the host would cap it. Values at a temperature count the guest's own harmonic vibrations and its equivalent places, but not the host's vibrations, expansion, melting or changes of phase, which can be worth a decade or two. A relaxation volume is the defect's swelling of the crystal at a fixed shape: the rise in the cell's pressure times its volume, over the bulk modulus for an even scaling of the perfect crystal. A free crystal's can differ much where the crystal is anisotropic or its atoms shift under pressure, and a small one even in sign. The strain energy is roughly what the even swelling would release, and hasn't been taken off.", "known_errors": "We found no sound measurement for this sort of guest and host, so these values are unchecked. In tests, a still finer mesh moved solution and binding energies by up to 0.07 eV (6%) in eight cases, harder datasets at 600 eV by up to 0.04 eV (1%) in six, and a self-consistent density moved five solution energies by up to 0.03 eV (1%). Seventeen metals' vacancies were within 3% of a second program's. The fine mesh's own correction can be 0.6 eV (20 to 60%), so the other methods, which borrow it, aren't wholly independent. The cell's size wasn't tested. Relaxation volumes come from the coarse mesh, and were up to 12% off for five interstitials, and probably about 20% for copper's vacancy, though one doubtful test gave 50%.", "doubts": ["Some of these results are doubtful; see the notes after them."], "host": {"name": "CsCl-type RuSi", "structure": "CsCl type", "space_group": "Pm-3m (221)", "r²SCAN lattice constants, Å": [2.916, 2.916, 2.916], "r²SCAN bulk modulus, under a uniform stretch with no relaxation, GPa": 280, "supercell": "108 sites, about 12 Å or more from their images", "formation energy, eV per atom": {"r²SCAN": -0.64, "r²SCAN+rVV10": -0.66, "PBEsol": -0.72, "RPBE": -0.61}, "r²SCAN mean Bader charges, e": {"Ru": -0.78, "Si": 0.78}}, "forms": {"as an interstitial": {"solution energy, eV": {"from I₂ gas": {"static": {"r²SCAN": 12.48, "r²SCAN+rVV10": 12.38, "PBEsol": 11.51, "RPBE": 11.56}, "with zero-point energies": {"r²SCAN": 12.51, "r²SCAN+rVV10": 12.4, "PBEsol": 11.53, "RPBE": 11.59}}, "from HI, leaving H₂": {"static": {"r²SCAN": 12.56, "r²SCAN+rVV10": 12.44, "PBEsol": 11.6, "RPBE": 11.6}, "with zero-point energies": {"r²SCAN": 12.58, "r²SCAN+rVV10": 12.47, "PBEsol": 11.62, "RPBE": 11.63}}}, "agreement": "r²SCAN, r²SCAN+rVV10, PBEsol and RPBE put the static solution energy from I₂ gas from 11.51 to 12.48 eV, a spread of 8% of r²SCAN's value.", "log₁₀ of the solubility in this form": {"under I₂": {"100 °C": {"r²SCAN": -173.0, "r²SCAN+rVV10": -171.6, "PBEsol": -159.9, "RPBE": -160.6}, "400 °C": {"r²SCAN": -97.7, "r²SCAN+rVV10": -96.9, "PBEsol": -90.4, "RPBE": -90.8}, "800 °C": {"r²SCAN": -62.7, "r²SCAN+rVV10": -62.2, "PBEsol": -58.1, "RPBE": -58.4}}, "under HI and H₂": {"100 °C": {"r²SCAN": -174.7, "r²SCAN+rVV10": -173.1, "PBEsol": -161.7, "RPBE": -161.8}, "400 °C": {"r²SCAN": -98.8, "r²SCAN+rVV10": -98.0, "PBEsol": -91.6, "RPBE": -91.7}, "800 °C": {"r²SCAN": -63.6, "r²SCAN+rVV10": -63.0, "PBEsol": -59.0, "RPBE": -59.1}}}, "r²SCAN's lowest form": {"form": "The guest is on a site of Si, 0.12 Å from its centre. An atom of Si (2.9 Å from the guest) lies off the sites, or shares one.", "guest's nearest atoms' distances, Å": {"Ru": [2.64, 2.64, 2.65, 2.65, 2.67, 2.67, 2.68, 2.68], "Si": [2.89, 2.91, 3.05, 3.06, 3.08, 3.08, 3.09]}, "guest's Bader charge, e": 0.18, "guest's Bader volume, Å³": 16.2, "quanta of the guest's vibrations, meV": [21, 22, 22], "relaxation volume, Å³": 38.4, "strain energy of the fixed cell, eV": 0.96, "atoms around the guest (x y z from it, Å)": "Ru 1.55 1.42 1.61; Ru -1.55 1.42 1.61; Ru 1.87 1.37 -1.28; Ru -1.87 1.37 -1.28; Ru 1.57 -1.63 -1.43; Ru -1.57 -1.63 -1.43; Ru -1.50 -1.58 1.56; Ru 1.50 -1.58 1.56; Si 0.00 1.43 -2.52; Si 0.00 2.91 0.06; Si 0.00 -0.07 3.05; Si 0.00 -0.67 -2.98; Si 3.07 -0.14 0.12; Si -3.07 -0.14 0.12; Si 0.00 -3.09 0.08"}}, "at the Ru vacancy": {"lone vacancy's formation energy, eV": {"r²SCAN": 1.98, "r²SCAN+rVV10": 2.07, "PBEsol": 2.04, "RPBE": 1.89}, "solution energy, with the making of the vacancy, eV": {"from I₂ gas": {"static": {"r²SCAN": 9.61, "r²SCAN+rVV10": 9.4, "PBEsol": 8.22, "RPBE": 8.66}, "with zero-point energies": {"r²SCAN": 9.63, "r²SCAN+rVV10": 9.42, "PBEsol": 8.24, "RPBE": 8.67}}, "from HI, leaving H₂": {"static": {"r²SCAN": 9.69, "r²SCAN+rVV10": 9.47, "PBEsol": 8.31, "RPBE": 8.7}, "with zero-point energies": {"r²SCAN": 9.7, "r²SCAN+rVV10": 9.49, "PBEsol": 8.32, "RPBE": 8.71}}}, "binding energy, eV": {"static": {"r²SCAN": 4.86, "r²SCAN+rVV10": 5.04, "PBEsol": 5.32, "RPBE": 4.79}, "with zero-point energies": {"r²SCAN": 4.86, "r²SCAN+rVV10": 5.05, "PBEsol": 5.33, "RPBE": 4.8}}, "agreement": "r²SCAN, r²SCAN+rVV10, PBEsol and RPBE put the static binding energy from 4.79 to 5.32 eV, a spread of 11% of r²SCAN's value.", "log₁₀ of the vacancies per host atom that would trap half of the guests": {"100 °C": {"r²SCAN": -64.9, "r²SCAN+rVV10": -67.3, "PBEsol": -71.2, "RPBE": -64.0}, "400 °C": {"r²SCAN": -35.6, "r²SCAN+rVV10": -37.0, "PBEsol": -39.1, "RPBE": -35.2}, "800 °C": {"r²SCAN": -22.1, "r²SCAN+rVV10": -22.9, "PBEsol": -24.3, "RPBE": -21.8}}, "in r²SCAN": {"form": "The guest is on a site of Ru, 0.0 Å from its centre.", "guest's nearest atoms' distances, Å": {"Si": [2.73, 2.73, 2.73, 2.73, 2.73, 2.73, 2.73, 2.73], "Ru": [2.95, 2.95, 2.95, 2.95, 2.95, 2.95]}, "guest's Bader charge, e": -0.22, "guest's Bader volume, Å³": 18.5, "quanta of the guest's vibrations, meV": [16, 16, 16], "relaxation volume, Å³": 18.5, "strain energy of the fixed cell, eV": 0.22, "atoms around the guest (x y z from it, Å)": "Si -1.58 1.58 1.58; Si 1.58 -1.58 1.58; Si -1.58 -1.58 -1.58; Si -1.58 -1.58 1.58; Si 1.58 1.58 -1.58; Si 1.58 1.58 1.58; Si -1.58 1.58 -1.58; Si 1.58 -1.58 -1.58; Ru 0.00 0.00 2.95; Ru -2.95 0.00 0.00; Ru 0.00 -2.95 0.00; Ru 0.00 2.95 0.00; Ru 0.00 0.00 -2.95; Ru 2.95 0.00 0.00"}}, "at the Si vacancy": {"lone vacancy's formation energy, eV": {"r²SCAN": 0.21, "r²SCAN+rVV10": 0.39, "PBEsol": 0.89, "RPBE": 0.44}, "solution energy, with the making of the vacancy, eV": {"from I₂ gas": {"static": {"r²SCAN": 6.48, "r²SCAN+rVV10": 6.27, "PBEsol": 5.65, "RPBE": 6.13}, "with zero-point energies": {"r²SCAN": 6.5, "r²SCAN+rVV10": 6.3, "PBEsol": 5.68, "RPBE": 6.15}}, "from HI, leaving H₂": {"static": {"r²SCAN": 6.55, "r²SCAN+rVV10": 6.34, "PBEsol": 5.74, "RPBE": 6.16}, "with zero-point energies": {"r²SCAN": 6.58, "r²SCAN+rVV10": 6.36, "PBEsol": 5.76, "RPBE": 6.19}}}, "binding energy, eV": {"static": {"r²SCAN": 6.22, "r²SCAN+rVV10": 6.5, "PBEsol": 6.74, "RPBE": 5.88}, "with zero-point energies": {"r²SCAN": 6.22, "r²SCAN+rVV10": 6.49, "PBEsol": 6.74, "RPBE": 5.88}}, "agreement": "r²SCAN, r²SCAN+rVV10, PBEsol and RPBE put the static binding energy from 5.88 to 6.74 eV, a spread of 14% of r²SCAN's value.", "log₁₀ of the vacancies per host atom that would trap half of the guests": {"100 °C": {"r²SCAN": -82.8, "r²SCAN+rVV10": -86.5, "PBEsol": -89.9, "RPBE": -78.2}, "400 °C": {"r²SCAN": -45.4, "r²SCAN+rVV10": -47.4, "PBEsol": -49.3, "RPBE": -42.8}, "800 °C": {"r²SCAN": -28.0, "r²SCAN+rVV10": -29.3, "PBEsol": -30.5, "RPBE": -26.4}}, "in r²SCAN": {"form": "The guest is on a site of Si, 0.0 Å from its centre.", "guest's nearest atoms' distances, Å": {"Ru": [2.6, 2.6, 2.6, 2.6, 2.6, 2.6, 2.6, 2.6], "Si": [3.02, 3.02, 3.02, 3.02, 3.02, 3.02]}, "guest's Bader charge, e": 0.24, "guest's Bader volume, Å³": 15.4, "quanta of the guest's vibrations, meV": [23, 23, 23], "relaxation volume, Å³": 13.9, "strain energy of the fixed cell, eV": 0.13, "atoms around the guest (x y z from it, Å)": "Ru 1.50 -1.50 -1.50; Ru -1.50 1.50 -1.50; Ru 1.50 1.50 1.50; Ru -1.50 -1.50 -1.50; Ru 1.50 -1.50 1.50; Ru -1.50 1.50 1.50; Ru -1.50 -1.50 1.50; Ru 1.50 1.50 -1.50; Si 0.00 -3.02 0.00; Si 0.00 0.00 3.02; Si -3.02 0.00 0.00; Si 0.00 0.00 -3.02; Si 3.02 0.00 0.00; Si 0.00 3.02 0.00"}}}, "notes_on_the_results": {"doubts": ["The fixed cell holds 0.96 eV of strain with the lowest interstitial, and in a larger one its energy would probably be lower by half of that or more."]}, "run_times": ["a perfect crystal, relaxed in r²SCAN in VASP, 4 runs (2 atoms): 43 to 171 s each on 32 vCPUs (AMD EPYC, Intel Xeon).", "a perfect crystal, relaxed in PBEsol in VASP, 3 runs (2 atoms): 35 to 61 s each on 32 vCPUs (AMD EPYC, Intel Xeon).", "a perfect crystal, relaxed in RPBE in VASP, 3 runs (2 atoms): 33 to 104 s each on 32 vCPUs (AMD EPYC, Intel Xeon).", "a perfect crystal, relaxed in r²SCAN+rVV10 in VASP, 3 runs (2 atoms): 77 to 169 s each on 32 vCPUs (AMD EPYC, Intel Xeon).", "a reference gas, relaxed in r²SCAN in VASP, with its vibrations, 3 runs (2 atoms): 191 to 381 s each on 16 vCPUs (AMD EPYC, Intel Xeon).", "a reference gas, relaxed in PBEsol in VASP, with its vibrations, 3 runs (2 atoms): 65 to 195 s each on 16 vCPUs (AMD EPYC).", "a reference gas, relaxed in RPBE in VASP, with its vibrations, 3 runs (2 atoms): 65 to 102 s each on 16 vCPUs (AMD EPYC).", "a reference gas, relaxed in r²SCAN+rVV10 in VASP, with its vibrations, 3 runs (2 atoms): 435 to 550 s each on 16 vCPUs (AMD EPYC, Intel Xeon).", "single points in r²SCAN and r²SCAN+rVV10 in VASP, with Bader charges by critic2, and r²SCAN's levels on the fine mesh, 8 runs (107 to 109 atoms): 1,682 to 5,822 s each on 32 vCPUs (AMD EPYC, Intel Xeon).", "a PBEsol single point in VASP, on the coarse mesh, 8 runs (107 to 109 atoms): 396 to 868 s each on 16 vCPUs (AMD EPYC, Intel Xeon).", "a RPBE single point in VASP, on the coarse mesh, 8 runs (107 to 109 atoms): 563 to 1,094 s each on 16 vCPUs (AMD EPYC, Intel Xeon).", "a search for forms and paths with the learned potential PET-OMat-S 1.0, which only proposes structures (109 atoms): 610 s on 8 vCPUs (AMD EPYC).", "a search for forms and paths with the learned potential PET-MAD-S 1.6, which only proposes structures (109 atoms): 965 s on 8 vCPUs (AMD EPYC).", "the choice of the next runs, with any further paths from the learned potential PET-OMat-S 1.0, 5 runs: 3 to 26 s each on 4 vCPUs (AMD EPYC, Intel Xeon).", "a r²SCAN single point in VASP, to screen a proposed structure, 27 runs (107 to 109 atoms): 328 to 849 s each on 16 vCPUs (AMD EPYC, Intel Xeon).", "a r²SCAN relaxation in VASP, with the guest's force constants, 5 runs (108 to 109 atoms): 912 to 2,956 s each on 32 vCPUs (AMD EPYC, Intel Xeon).", "a r²SCAN search for a saddle in VASP, with the guest's force constants and a descent to its ends, 2 runs (109 atoms): 5,469 to 6,749 s each on 32 vCPUs (AMD EPYC, Intel Xeon).", "PBEsol single points in VASP, with and without spin, 4 runs (108 to 109 atoms): 1,099 to 2,693 s each on 16 vCPUs (AMD EPYC, Intel Xeon).", "a search for single sites' forms with the learned potential PET-MAD-S 1.6, which only proposes structures, 2 runs (107 atoms): 390 to 628 s each on 4 vCPUs (AMD EPYC).", "a search for single sites' forms with the learned potential PET-OMat-S 1.0, which only proposes structures, 2 runs (107 atoms): 212 to 390 s each on 4 vCPUs (AMD EPYC).", "a r²SCAN relaxation in VASP, 2 runs (107 atoms): 842 to 882 s each on 32 vCPUs (AMD EPYC).", "a search for the guest's forms at a vacancy with the learned potential PET-OMat-S 1.0, which only proposes structures, 4 runs (108 atoms): 61 to 129 s each on 8 vCPUs (AMD EPYC, Intel Xeon).", "a search for the guest's forms at a vacancy with the learned potential PET-MAD-S 1.6, which only proposes structures, 2 runs (108 atoms): 136 to 294 s each on 8 vCPUs (AMD EPYC, Intel Xeon)."]}